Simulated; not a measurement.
{"material": "F-43m GaN(110) on P-3m1 SrMg₂Bi₂(10-11)", "family": "junctions of semiconductors and insulators", "design": {"substrate": "SrMg2Bi2", "film": "GaN F-43m", "fit": 1}, "method": "One abrupt interface between two stoichiometric slabs in vacuum, at 0 K, with the film strained to the substrate. Indices are on the axes of each space group's standard setting. Each crystal was relaxed beforehand in r²SCAN+rVV10 in VASP. The learned potential PET-MAD ranked its faces and endings, and with D3 chose the arrangement, and but for magnetic metals and some other magnets set the film's thinning and inner displacements and each slab's far face, which DFT holds as they are. r²SCAN+rVV10 in our DFT code (PAW, 480 eV, dipole correction) relaxed up to 6 Å on each side of the interface, and the same atoms of each slab alone, for up to three pairs of endings. The values are those of the pair with the highest work of separation less the cost of its two cuts, which is the potential's less what the bare slabs gain in DFT. Band edges are those of the unstrained bulk crystals in HSE06, plus any spin–orbit shift, lined up by the atoms' potentials in each slab's middle, and followed to the interface along any field there. The spin–orbit shifts of SrMg₂Bi₂ are HSE06's own, on that build. They're how far the whole zone's edges move, against the mean potential, when the coupling is turned on. The spin–orbit shifts of GaN are from r²SCAN in VASP.", "check_against_measurements": {"summary": "The valence offsets were compared with published measurements on 103 pairs, whatever face was measured, and the conduction offsets on 40, many of them derived from measured gaps. They were 0.91 and 0.93 eV off (root mean square). Half of the valence offsets were within 0.38 eV, but 19 missed by over 1 eV, and the worst by 3.9 eV. Sorted afterwards, those with a face that is said to be made neutral by a partly filled plane, or with a warning of a field, did no better than predicting no change, and those with a gap of over 6 eV were about 1.2 eV off. The work and the dipole are unchecked. About a fifth of the library was added after this comparison: most of its magnets, ordered alloys and semimetals, every crystal of over 24 atoms, and those with Pr, Nd or a noble gas.", "properties": {"valence offset": {"bar": "missed, with a mean error in a change of 0.92 eV, against a bar of 0.35 and 1.76 for predicting no change", "least_change_taken_as_resolved": "0.95 eV"}, "conduction offset": {"bar": "missed, with a mean error in a change of 0.70 eV, against a bar of 0.35 and 1.42 for predicting no change", "least_change_taken_as_resolved": "0.95 eV"}}}, "known_limit": "Our DFT code often warns that a k-mesh, which is shifted off Γ, lacks the crystal's symmetry. For 107 bulk crystals with that warning, the HSE06 gaps were within 0.1 eV of VASP's. Its effect on the slabs is untested.", "warnings": ["Nothing tests how far the two crystals would react in time, or whether this interface could be grown. Other faces, endings or oxygen contents can give very different values."], "caution": "Some of these results are doubtful; see the notes after them.", "substrate": {"formula": "SrMg2Bi2", "space_group": "P-3m1", "lattice_lengths_A": [4.796, 4.796, 7.939], "face": "(10-11)", "cells_in_the_ending": 1, "outer_planes_before_relaxing": "Mg, SrBi at 0.9 Å, Bi at 1.4 Å, Mg at 2.1 Å", "on_the_relaxed_bare_face": "each element's outermost atom lies at a depth of 0.0 Å for Mg, 0.3 Å for Bi and 0.8 Å for Sr", "hse06_gap_eV": 0.48, "r2scan_rvv10_gap_without_spin_orbit_coupling_eV": 1.14, "spin_orbit_coupling_included": true, "bare_ionisation_energy_eV": 3.32, "bare_electron_affinity_eV": 2.84}, "film": {"formula": "GaN", "space_group": "F-43m", "lattice_lengths_A": [4.497, 4.497, 4.497], "face": "(110)", "cells_in_the_ending": 1, "outer_planes_before_relaxing": "GaN, GaN at 1.6 Å", "on_the_relaxed_bare_face": "each element's outermost atom lies at a depth of 0.0 Å for N and 0.2 Å for Ga", "note": "The lattice lengths are the unstrained crystal's, and the bare levels the strained film's.", "hse06_gap_eV": 3.0, "r2scan_rvv10_gap_without_spin_orbit_coupling_eV": 2.14, "spin_orbit_coupling_included": true, "bare_ionisation_energy_eV": 6.72, "bare_electron_affinity_eV": 3.72}, "fit": "6 cells of GaN(110) on 2 of SrMg₂Bi₂(10-11), with [1-10] along [2-1-1-3], in 85.9 Å² and 204 atoms; the film is strained by +4.7% and −4.3% in the plane and −0.6% along its normal", "values": {"valence_offset_eV": -2.33, "conduction_offset_eV": 0.19, "work_of_separation_J_per_m2": 1.37, "shortest_distance_across_A": 2.04, "interface_dipole_eV": 1.07, "alignment": "straddling (type I), with the lower conduction edge in SrMg₂Bi₂ and the higher valence edge in SrMg₂Bi₂"}, "standard_errors": {}, "definitions": {"valence_offset_eV": "The film's valence edge less the substrate's.", "conduction_offset_eV": "The film's conduction edge less the substrate's.", "work_of_separation_J_per_m2": "The energy to part the interface into two relaxed slabs, with the film still strained.", "shortest_distance_across_A": "The shortest distance between an atom of the substrate and one of the film.", "interface_dipole_eV": "How far joining raises the film's levels against the substrate's, from where a common vacuum level puts them."}, "search": ["the learned potential PET-MAD, with D3's dispersion, relaxed 32 placings, and has a work of separation of 1.40 J/m² for this one", "SrMg₂Bi₂ ends, before relaxing and in one cell of its face, in Mg, SrBi at 0.9 Å, Bi at 1.4 Å, Mg at 2.1 Å", "GaN ends, before relaxing and in one cell of its face, in GaN, GaN at 1.6 Å"], "other_endings": [], "bonding": "shortest distance across 2.04 Å (N–Mg, the film's atom first); contacts within 1.17 times their covalent radii and 0.7 Å of both atoms' shortest: N–Mg 2.3 per nm² at 2.04 Å, N–Sr 3.5 per nm² at 2.50–2.77 Å, Ga–Bi 4.7 per nm² at 2.79–3.09 Å, Ga–Sr 1.2 per nm² at 3.00 Å", "structure": {"cell_A": [[2.398, 8.96, 0.0], [-9.592, 0.0, 0.0], [0.0, 0.0, 53.76]], "symbols": "Mg Bi Sr Bi Mg Mg Bi Sr Bi Mg Mg Bi Sr Bi Mg Mg Bi Sr Bi Mg Mg Bi Sr Bi Mg Mg Bi Sr Bi Mg Mg Bi Sr Bi Mg Mg Bi Sr Bi Mg Mg Bi Sr Bi Mg Mg Bi Sr Bi Mg Mg Bi Sr Bi Mg Mg Bi Sr Bi Mg Ga N Ga N Ga N Ga N Ga N Ga N Ga N Ga N Ga N Ga N Ga N Ga N Ga N Ga N Ga N Ga N Ga N Ga N Ga N Ga N Ga N Ga N Ga N Ga N Ga N Ga N Ga N Ga N Ga N Ga N Ga N Ga N Ga N Ga N Ga N Ga N Ga N Ga N Ga N Ga N Ga N Ga N Ga N Ga N Ga N Ga N Ga N Ga N Ga N Ga N Ga N Ga N Ga N Ga N Ga N Ga N Ga N Ga N Ga N Ga N Ga N Ga N Ga N Ga N Ga N Ga N Ga N Ga N Ga N Ga N Ga N Ga N", "substrate_atoms": 60, "positions_from_the_learned_potential_A": [[-2.4, 4.41, 7.34], [-4.8, 5.91, 7.63], [-2.4, 8.33, 8.06], [-2.4, 1.74, 8.23], [-4.8, 3.17, 9.11], [-4.79, 6.27, 10.56], [-2.4, 7.78, 11.4], [-2.4, 1.26, 11.7], [-4.8, 3.68, 12.0], [-2.4, 5.18, 12.78], [-2.4, 8.22, 14.31], [-2.4, 0.76, 15.09], [-4.8, 3.18, 15.38], [-2.4, 5.61, 15.68], [-4.8, 7.1, 16.46], [-2.4, 1.19, 17.99], [-4.8, 2.68, 18.77], [-2.4, 5.11, 19.06], [-4.8, 7.54, 19.36], [-4.8, 0.07, 20.14], [-4.8, 3.12, 21.67], [-2.4, 4.61, 22.45], [-4.8, 7.03, 22.79], [-4.78, 0.45, 23.03], [-2.38, 1.92, 23.59], [-2.38, 5.16, 25.3], [-4.88, 6.62, 26.24], [-2.4, 8.91, 26.83], [-2.14, 2.43, 26.37], [-4.37, 4.06, 27.42], [-7.2, 4.41, 7.34], [-0.01, 5.91, 7.63], [-7.2, 8.33, 8.06], [-7.2, 1.74, 8.23], [-0.0, 3.17, 9.11], [0.0, 6.27, 10.56], [-7.19, 7.78, 11.4], [-7.19, 1.26, 11.7], [-0.0, 3.68, 12.0], [-7.19, 5.18, 12.78], [-7.19, 8.22, 14.31], [-7.19, 0.76, 15.09], [0.0, 3.18, 15.38], [-7.19, 5.61, 15.68], [0.0, 7.1, 16.46], [-7.19, 1.19, 17.99], [0.0, 2.68, 18.77], [-7.19, 5.11, 19.06], [-0.0, 7.54, 19.36], [0.0, 0.07, 20.14], [-0.0, 3.12, 21.67], [-7.19, 4.61, 22.45], [-0.01, 7.01, 22.86], [0.05, 0.46, 23.03], [-7.13, 1.98, 23.73], [-7.22, 5.15, 25.41], [-0.11, 6.43, 26.5], [2.34, 8.89, 26.54], [-6.75, 2.48, 26.59], [0.27, 3.65, 27.4], [0.69, 6.43, 46.17], [0.18, 8.17, 46.42], [-6.91, 4.1, 44.88], [-7.62, 5.92, 44.83], [0.89, 6.34, 43.23], [-0.64, 5.18, 43.26], [-6.9, 4.09, 41.68], [-7.63, 5.92, 41.68], [0.9, 6.33, 40.1], [-0.63, 5.18, 40.1], [-6.1, 7.08, 38.52], [-7.63, 5.92, 38.52], [0.9, 6.33, 36.94], [0.17, 8.16, 36.94], [-6.9, 4.09, 35.36], [-7.63, 5.92, 35.36], [0.9, 6.33, 33.78], [-0.64, 5.18, 33.77], [-6.9, 4.09, 32.23], [-7.62, 5.91, 32.21], [0.93, 6.29, 30.59], [-0.67, 5.21, 30.6], [-7.04, 4.12, 29.22], [-7.56, 5.89, 29.09], [-3.71, 7.92, 46.17], [-6.62, 0.7, 46.42], [-1.72, 5.59, 44.88], [-2.42, 7.42, 44.83], [-3.51, 7.83, 43.23], [-5.04, 6.67, 43.26], [-1.7, 5.59, 41.68], [-2.43, 7.42, 41.68], [-3.5, 7.83, 40.1], [-5.03, 6.67, 40.1], [-0.9, 8.57, 38.52], [-2.43, 7.42, 38.52], [-3.5, 7.83, 36.94], [-6.63, 0.7, 36.94], [-1.7, 5.59, 35.36], [-2.43, 7.42, 35.36], [-3.51, 7.83, 33.78], [-5.03, 6.67, 33.77], [-1.72, 5.61, 32.2], [-2.44, 7.44, 32.19], [-3.53, 7.85, 30.58], [-5.01, 6.66, 30.61], [-1.82, 5.68, 29.07], [-2.42, 7.47, 29.04], [-0.91, 0.45, 46.17], [-1.42, 2.19, 46.42], [-6.11, 7.09, 44.88], [-6.82, 8.91, 44.83], [-0.71, 0.37, 43.23], [0.16, 8.17, 43.26], [-6.1, 7.08, 41.68], [-6.83, 8.91, 41.68], [-0.7, 0.36, 40.1], [0.17, 8.16, 40.1], [-7.7, 1.11, 38.52], [-6.83, 8.91, 38.52], [-0.7, 0.36, 36.94], [-1.43, 2.19, 36.94], [-6.1, 7.08, 35.36], [-6.83, 8.91, 35.36], [-0.69, 0.36, 33.78], [0.19, 8.16, 33.8], [-6.1, 7.08, 32.2], [-6.81, 8.91, 32.19], [-0.64, 0.35, 30.58], [0.26, 8.12, 30.71], [-6.14, 7.08, 29.08], [-6.78, 8.89, 28.98], [-5.3, 1.95, 46.17], [-5.82, 3.69, 46.42], [-0.92, 8.58, 44.88], [-4.02, 1.44, 44.83], [-5.11, 1.86, 43.23], [-6.64, 0.7, 43.26], [-0.9, 8.57, 41.68], [-4.03, 1.44, 41.68], [-5.1, 1.85, 40.1], [-6.63, 0.7, 40.1], [-2.5, 2.6, 38.52], [-4.03, 1.44, 38.52], [-5.1, 1.85, 36.94], [-5.83, 3.68, 36.94], [-0.9, 8.57, 35.36], [-4.03, 1.44, 35.36], [-5.1, 1.85, 33.79], [-6.63, 0.7, 33.77], [-0.9, 8.57, 32.28], [-4.04, 1.43, 32.21], [-5.1, 1.83, 30.6], [-6.66, 0.72, 30.58], [-0.99, 8.59, 29.44], [-4.01, 1.35, 29.07], [-0.11, 3.44, 46.17], [-0.62, 5.18, 46.42], [-7.71, 1.11, 44.88], [-8.42, 2.94, 44.83], [0.09, 3.35, 43.23], [-1.44, 2.19, 43.26], [-7.7, 1.11, 41.68], [-8.42, 2.94, 41.68], [0.1, 3.35, 40.1], [-1.43, 2.19, 40.1], [-6.9, 4.09, 38.52], [-8.42, 2.94, 38.52], [0.1, 3.35, 36.94], [-0.63, 5.18, 36.94], [-7.7, 1.11, 35.36], [-8.42, 2.94, 35.36], [0.09, 3.35, 33.8], [-1.43, 2.19, 33.78], [-7.7, 1.12, 32.21], [-8.44, 2.95, 32.23], [0.01, 3.38, 30.71], [-1.44, 2.15, 30.64], [-7.82, 1.23, 29.11], [-8.55, 3.0, 29.18], [-4.51, 4.93, 46.17], [-5.02, 6.67, 46.42], [-2.52, 2.61, 44.88], [-3.22, 4.43, 44.83], [-4.31, 4.85, 43.23], [-5.84, 3.69, 43.26], [-2.5, 2.6, 41.68], [-3.23, 4.43, 41.68], [-4.3, 4.84, 40.1], [-5.83, 3.68, 40.1], [-1.7, 5.59, 38.52], [-3.23, 4.43, 38.52], [-4.3, 4.84, 36.94], [-5.03, 6.67, 36.94], [-2.5, 2.6, 35.36], [-3.23, 4.43, 35.36], [-4.3, 4.84, 33.79], [-5.82, 3.68, 33.78], [-2.52, 2.59, 32.22], [-3.23, 4.43, 32.21], [-4.29, 4.84, 30.63], [-5.8, 3.65, 30.62], [-2.56, 2.57, 29.13], [-3.22, 4.39, 29.08]], "relaxed_positions_A": [[-2.4, 4.41, 7.34], [-4.8, 5.91, 7.63], [-2.4, 8.33, 8.06], [-2.4, 1.74, 8.23], [-4.8, 3.17, 9.11], [-4.79, 6.27, 10.56], [-2.4, 7.78, 11.4], [-2.4, 1.26, 11.7], [-4.8, 3.68, 12.0], [-2.4, 5.18, 12.78], [-2.4, 8.22, 14.31], [-2.4, 0.76, 15.09], [-4.8, 3.18, 15.38], [-2.4, 5.61, 15.68], [-4.8, 7.1, 16.46], [-2.4, 1.19, 17.99], [-4.8, 2.68, 18.77], [-2.4, 5.11, 19.06], [-4.8, 7.54, 19.36], [-4.8, 0.07, 20.14], [-4.8, 3.12, 21.67], [-2.4, 4.61, 22.45], [-4.8, 7.03, 22.78], [-4.78, 0.45, 23.05], [-2.38, 1.91, 23.61], [-2.36, 5.19, 25.29], [-4.88, 6.62, 26.28], [-2.4, 8.93, 26.8], [-2.08, 2.47, 26.37], [-4.34, 4.01, 27.41], [-7.2, 4.41, 7.34], [-0.01, 5.91, 7.63], [-7.2, 8.33, 8.06], [-7.2, 1.74, 8.23], [-0.0, 3.17, 9.11], [0.0, 6.27, 10.56], [-7.19, 7.78, 11.4], [-7.19, 1.26, 11.7], [0.0, 3.68, 12.0], [-7.19, 5.18, 12.78], [-7.19, 8.22, 14.31], [-7.19, 0.76, 15.09], [0.0, 3.18, 15.38], [-7.19, 5.61, 15.68], [0.0, 7.1, 16.46], [-7.19, 1.19, 17.99], [0.0, 2.68, 18.77], [-7.19, 5.11, 19.06], [0.0, 7.54, 19.36], [0.0, 0.07, 20.14], [0.0, 3.12, 21.67], [-7.19, 4.61, 22.45], [-0.01, 7.02, 22.8], [0.05, 0.46, 23.03], [-7.14, 1.97, 23.74], [-7.24, 5.18, 25.39], [-0.1, 6.48, 26.5], [2.35, 8.91, 26.52], [-6.75, 2.5, 26.6], [0.29, 3.72, 27.42], [0.7, 6.43, 46.17], [0.18, 8.17, 46.42], [-6.91, 4.1, 44.88], [-7.61, 5.92, 44.83], [0.89, 6.34, 43.22], [-0.64, 5.18, 43.26], [-6.89, 4.1, 41.67], [-7.62, 5.92, 41.67], [0.9, 6.34, 40.09], [-0.63, 5.18, 40.09], [-6.09, 7.08, 38.51], [-7.62, 5.92, 38.51], [0.9, 6.34, 36.93], [0.17, 8.16, 36.93], [-6.89, 4.1, 35.35], [-7.62, 5.92, 35.35], [0.91, 6.33, 33.77], [-0.63, 5.19, 33.77], [-6.89, 4.09, 32.22], [-7.61, 5.91, 32.2], [0.93, 6.29, 30.57], [-0.66, 5.21, 30.59], [-7.02, 4.12, 29.22], [-7.56, 5.88, 29.06], [-3.7, 7.92, 46.17], [-6.61, 0.7, 46.42], [-1.71, 5.59, 44.88], [-2.42, 7.42, 44.83], [-3.5, 7.83, 43.22], [-5.03, 6.68, 43.26], [-1.7, 5.59, 41.67], [-2.42, 7.42, 41.67], [-3.49, 7.83, 40.09], [-5.02, 6.67, 40.09], [-0.9, 8.58, 38.51], [-2.42, 7.42, 38.51], [-3.49, 7.83, 36.93], [-6.62, 0.7, 36.93], [-1.7, 5.59, 35.35], [-2.42, 7.42, 35.35], [-3.5, 7.83, 33.77], [-5.02, 6.67, 33.77], [-1.72, 5.62, 32.19], [-2.44, 7.44, 32.18], [-3.53, 7.86, 30.57], [-5.0, 6.66, 30.6], [-1.82, 5.68, 29.06], [-2.42, 7.48, 29.02], [-0.9, 0.45, 46.17], [-1.42, 2.2, 46.42], [-6.11, 7.09, 44.88], [-6.81, 8.91, 44.83], [-0.71, 0.37, 43.22], [0.16, 8.17, 43.26], [-6.09, 7.08, 41.67], [-6.82, 8.91, 41.67], [-0.7, 0.36, 40.09], [0.17, 8.16, 40.09], [-7.69, 1.11, 38.51], [-6.82, 8.91, 38.51], [-0.7, 0.36, 36.93], [-1.43, 2.19, 36.93], [-6.09, 7.08, 35.35], [-6.82, 8.91, 35.35], [-0.68, 0.36, 33.77], [0.19, 8.16, 33.8], [-6.09, 7.08, 32.18], [-6.81, 8.91, 32.19], [-0.63, 0.35, 30.57], [0.27, 8.12, 30.7], [-6.12, 7.07, 29.04], [-6.78, 8.89, 28.98], [-5.3, 1.95, 46.17], [-5.81, 3.69, 46.42], [-0.91, 8.58, 44.88], [-4.02, 1.44, 44.83], [-5.1, 1.86, 43.22], [-6.63, 0.7, 43.26], [-0.9, 8.58, 41.67], [-4.02, 1.44, 41.67], [-5.09, 1.86, 40.09], [-6.62, 0.7, 40.09], [-2.5, 2.6, 38.51], [-4.02, 1.44, 38.51], [-5.09, 1.86, 36.93], [-5.82, 3.68, 36.93], [-0.9, 8.58, 35.35], [-4.02, 1.44, 35.35], [-5.1, 1.85, 33.78], [-6.63, 0.7, 33.77], [-0.89, 8.57, 32.26], [-4.03, 1.43, 32.21], [-5.09, 1.83, 30.59], [-6.65, 0.73, 30.58], [-0.98, 8.59, 29.41], [-4.0, 1.35, 29.06], [-0.1, 3.44, 46.17], [-0.62, 5.18, 46.42], [-7.71, 1.11, 44.88], [-8.41, 2.94, 44.83], [0.09, 3.35, 43.22], [-1.43, 2.2, 43.26], [-7.69, 1.11, 41.67], [-8.42, 2.94, 41.67], [0.1, 3.35, 40.09], [-1.43, 2.19, 40.09], [-6.89, 4.1, 38.51], [-8.42, 2.94, 38.51], [0.1, 3.35, 36.93], [-0.63, 5.18, 36.93], [-7.69, 1.11, 35.35], [-8.42, 2.94, 35.35], [0.09, 3.36, 33.8], [-1.43, 2.19, 33.78], [-7.7, 1.12, 32.2], [-8.43, 2.95, 32.23], [0.02, 3.38, 30.71], [-1.43, 2.15, 30.64], [-7.82, 1.24, 29.1], [-8.55, 3.0, 29.17], [-4.5, 4.93, 46.17], [-5.01, 6.68, 46.42], [-2.51, 2.61, 44.88], [-3.22, 4.43, 44.83], [-4.3, 4.85, 43.22], [-5.83, 3.69, 43.26], [-2.5, 2.6, 41.67], [-3.22, 4.43, 41.67], [-4.29, 4.84, 40.09], [-5.82, 3.68, 40.09], [-1.7, 5.59, 38.51], [-3.22, 4.43, 38.51], [-4.29, 4.84, 36.93], [-5.02, 6.67, 36.93], [-2.5, 2.6, 35.35], [-3.22, 4.43, 35.35], [-4.29, 4.85, 33.78], [-5.82, 3.68, 33.78], [-2.52, 2.59, 32.21], [-3.22, 4.43, 32.21], [-4.28, 4.85, 30.62], [-5.79, 3.65, 30.62], [-2.55, 2.57, 29.12], [-3.22, 4.39, 29.08]], "largest_force_eV_per_A": 0.044}, "notes_on_the_results": {"warnings": ["The comparison with measurements had no search of the whole zone, and took every spin–orbit shift from r²SCAN, so it doesn't test how the edges of SrMg₂Bi₂ are found here."]}, "run_times": ["structure search with the learned potential PET-MAD and D3 (204 atoms): 395 s on 16 vCPUs (AMD EPYC).", "r²SCAN+rVV10 potentials and edges of a bulk crystal in our DFT code, 2 runs (2 to 5 atoms): 5 to 6 s each on 16 vCPUs (AMD EPYC).", "HSE06 band edges of a bulk crystal in our DFT code, 2 runs (2 to 5 atoms): 4 to 10 s each on 16 vCPUs (AMD EPYC).", "r²SCAN+rVV10 relaxation of a slab in our DFT code, 3 runs (60 to 204 atoms): 46 to 415 s each on 16 vCPUs (AMD EPYC).", "r²SCAN+rVV10 single point of a slab in our DFT code, 3 runs (60 to 204 atoms): 34 to 653 s each on 16 vCPUs (AMD EPYC, Intel Xeon).", "HSE06 band edges of SrMg₂Bi₂, at listed points and over the zone, in our DFT code (5 atoms): 22 s on 16 vCPUs (Intel Xeon).", "HSE06 band edges of SrMg₂Bi₂ over the zone, without and with spin–orbit coupling, each started from r²SCAN, in our DFT code (5 atoms): 219 s on 16 vCPUs (Intel Xeon).", "HSE06 band edges of GaN, at listed points and over the zone, in our DFT code (2 atoms): 10 s on 16 vCPUs (Intel Xeon)."]}